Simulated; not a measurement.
{"property": "local vibrational modes of a defect", "host": "4H-SiC", "formula": "SiC", "defect": "Sc on a site of Si paired with an interstitial H", "symbol": "Sc_Si–H_i", "charge": "-2", "space_group_of_the_host": "P6_3mc", "series": ["Local modes of an interstitial H paired with another defect, in 4H-SiC", "Local modes of Sc_Si–H_i in 4H-SiC, by charge", "Local modes of Sc_Si–H_i(-2) across hosts"], "method": "Every value is calculated by DFT, and not measured, in the plane-wave PAW program VASP 6.6.1, and is in the meta-GGA r²SCAN unless it's under another method's name. The cell has 160 sites, on the lattice of r²SCAN in our DFT code, with one mean-value k-point, a cutoff of 500 eV and the PAW files C_GW_new, H_GW, Sc_sv_GW and Si. Its charge has a uniform background, and its forces no correction for that. Each run began with a rough one in PBEsol, from neutral atoms, whose mismatch in charge can set off a BRMIX warning there. The form and spin that it starts from were the lowest at this charge in HSE06, in a search of many sites, shapes and spins in our DFT code, on an earlier build, in which this charge is stable for some Fermi levels. That leaves out states whose carrier spreads into the host's bands. Such a search misses a lower form in about 4% of cases. r²SCAN relaxed that start, and moved the light atom (H#1) by ±0.02 Å along three axes. The other force constants began as the perfect supercell's in r²SCAN, with guessed springs for new bonds. Those that a local mode needs were then calculated, by further moves along it, until at least 95% of it lay along calculated moves. That analysis is by our own code. To compare methods, r²SCAN, the screened hybrid HSE06 and the GGAs PBEsol and RPBE were each set to relax the defect in a cell of 96 sites with one k-point, and to move it there along the highest of those modes, up to three (only the highest of a degenerate set), allowing for a small change in their shape. All keep that one lattice. Each method's own would change its values. There is no dispersion term, spin–orbit coupling, temperature or zero-point expansion of the lattice.", "lab_check": "For modes of H, r²SCAN passed a check against 43 measured lines, mostly stretches, in Si, Ge, III–V and II–VI compounds and oxides. Taking the anharmonic fundamental where one is given, it was 3.3% off on average and 12% at worst, and its changes between defects in one host were 15% off, with the right sign in all 61 that were over 3%. Ten of those stretches have only a harmonic value, which was 5% too high on average. With the same anharmonic shifts, HSE06 was about 4% off (mostly too high), PBEsol 6% (mostly too low) and RPBE 3%. Over both H and heavier atoms, 45 isotope shifts were 4.6% off. Most of the measured lines were read in abstracts, reviews and tables, and no mode in a gap of the host's bands was among them.", "known_error": "Most defects' modes in such crystals differ by under 3% between this cell and a smaller one. But among those for which the smaller was given up, as here, they differed by up to 15%, and no cell larger than this one was tried. Harder PAW files at 950 eV changed 115 defects' modes by 0.5% on average and 7% at most. Moving every atom changed three defects' by at most 0.2%. A mode near a band's edge can count as local in one cell and not in another, and one can be missed if it's weakly localised, above all in a gap, or if it lies mostly on a displaced neighbour. Under 1,000 cm⁻¹ HSE06's values, which come from its forces, are now and then rough. ", "definitions": "A local mode here lies outside the perfect crystal's phonon bands (over 1% above their top, or in a gap and 2.5% clear of them), and has at least 30% of its kinetic energy on the light atoms and their neighbours. The defect's other atoms may have modes of their own, which are given apart, and only where they were calculated and lie over 2% above the bands. The point group is that of the atoms within about 3 Å of the defect, to 0.05 Å. Modes that it makes degenerate are given as one, at their mean, since the cell's shape and its k-points can split them, and can lower the point group too. Wavenumbers are harmonic unless they're called anharmonic, and are for each element's commonest isotope. Whether a mode shows in infrared absorption or Raman scattering isn't calculated. A light atom's force constants and own wavenumbers are with every other atom held, along its three principal axes, and aren't lines of a spectrum. Its quartiles are those of the wavenumbers among which its kinetic energy along that axis is shared once all atoms move. Inside the host's bands these are rough, since they rest mostly on the perfect crystal's force constants, and are no sharp lines. A small v is a vacancy.", "notes": ["A smaller cell, of 96 sites, was tried first and given up. A light atom's bond came out 0.5% off the search's."], "structure_in_r²SCAN": {"shape": "One H lies between the sites, with 3 Si at 1.82 to 1.85 Å and 1 Sc at 1.84 Å. One Sc lies on a 4-fold site of Si, with 1 H at 1.84 Å and 4 C at 2.12 to 2.16 Å. Those two atoms are 1.84 Å apart.", "point_group": "Cs", "atoms_Å": {"H#1": "0.000 0.000 0.000", "Si#2": "0.002 -0.005 1.823", "Sc#3": "-1.481 0.852 -0.691", "Si#4": "1.517 0.855 -0.613", "Si#5": "0.012 -1.742 -0.615", "C#6": "0.019 -1.833 1.288", "C#7": "1.596 0.896 1.292", "C#8": "1.594 -0.922 -1.287"}, "largest_force_left_eV/Å": 0.006}, "electrons_in_r²SCAN": {"net_spin_μB": 0, "least_gap_within_one_spin_at_the_k_point_eV": 2.46, "energies_of_other_net_spins_above_it_unrelaxed_with_96_sites_and_one_k_point_eV": {"2 μB": 2.71}}, "top_of_the_host's_phonon_bands_in_r²SCAN": "956 cm⁻¹, from the force constants of a perfect cell of 160 sites. Those lack the long-range field of the longest longitudinal optical waves, which may lie higher, or in a gap. Without that field a gap among the optical bands can also close, and a mode in it then isn't listed.", "local_modes": [{"r²SCAN_wavenumber_cm⁻¹": 1692, "degeneracy": 1, "lies": "77% above the host's phonon bands", "motion": "It mainly stretches Sc#3–H#1.", "shares_of_its_kinetic_energy": {"H#1": 0.98}, "moves_for_a_longest_of_1": {"H#1": "0.79 -0.46 0.40"}, "changes_of_bonds_with_those_moves": {"H#1–Si#2": -0.4, "H#1–Sc#3": 1.01, "H#1–Si#4": -0.31, "H#1–Si#5": -0.31, "H#1–C#6": -0.63, "H#1–C#7": -0.63, "H#1–C#8": -0.54}, "direction_of_H#1's_move": "67° from the c axis", "isotopes_in_r²SCAN": [{"change": "D in place of H at H#1", "wavenumber_cm⁻¹": 1213, "shift_cm⁻¹": -479.2, "ratio_of_H's_to_D's": 1.395}], "by_method_with_96_sites_and_one_k_point_cm⁻¹": {"r²SCAN": 1688, "HSE06": 1711, "PBEsol": 1634, "RPBE": 1644}, "methods'_range_as_%_of_their_mean": 4.6}, {"r²SCAN_wavenumber_cm⁻¹": 1333, "degeneracy": 1, "lies": "39% above the host's phonon bands", "shares_of_its_kinetic_energy": {"H#1": 0.92, "C#8": 0.03}, "moves_for_a_longest_of_1": {"H#1": "0.34 -0.20 -0.92", "C#8": "-0.04 0.02 0.02"}, "changes_of_bonds_with_those_moves": {"H#1–Si#2": 0.92, "H#1–Si#4": -0.49, "H#1–Si#5": -0.5, "H#1–C#6": 0.38, "H#1–C#7": 0.39, "H#1–C#8": -0.9}, "direction_of_H#1's_move": "23° from the c axis", "isotopes_in_r²SCAN": [{"change": "D in place of H at H#1", "wavenumber_cm⁻¹": 1004, "shift_cm⁻¹": -328.9, "ratio_of_H's_to_D's": 1.328}], "by_method_with_96_sites_and_one_k_point_cm⁻¹": {"r²SCAN": 1332, "HSE06": 1337, "PBEsol": 1301, "RPBE": 1303}, "methods'_range_as_%_of_their_mean": 2.7}, {"r²SCAN_wavenumber_cm⁻¹": 1283, "degeneracy": 1, "lies": "34% above the host's phonon bands", "shares_of_its_kinetic_energy": {"H#1": 0.9, "C#6": 0.03, "C#7": 0.03}, "moves_for_a_longest_of_1": {"H#1": "-0.50 -0.86 0.00", "C#6": "-0.01 0.04 -0.03", "C#7": "0.04 0.01 0.03"}, "changes_of_bonds_with_those_moves": {"H#1–Si#4": 0.81, "H#1–Si#5": -0.81, "H#1–C#6": -0.75, "H#1–C#7": 0.76}, "direction_of_H#1's_move": "90° from the c axis", "isotopes_in_r²SCAN": [{"change": "D in place of H at H#1", "no_value": "It then mixes with other modes, or no longer counts as local."}], "by_method_with_96_sites_and_one_k_point_cm⁻¹": {"r²SCAN": 1282, "HSE06": 1290, "PBEsol": 1249, "RPBE": 1250}, "methods'_range_as_%_of_their_mean": 3.3}], "light_atoms_in_r²SCAN": [{"atom": "H#1", "neighbours_Å": {"Si#2": 1.823, "Sc#3": 1.843, "Si#4": 1.846, "Si#5": 1.847, "C#6": 2.24, "C#7": 2.24, "C#8": 2.246}, "principal_axes": [{"axis": "-0.79 0.46 -0.40", "force_constant_eV/Å²": 10.4, "own_wavenumber_cm⁻¹": 1677, "quartiles_cm⁻¹": [1690, 1690, 1690]}, {"axis": "-0.34 0.20 0.92", "force_constant_eV/Å²": 6.22, "own_wavenumber_cm⁻¹": 1295, "quartiles_cm⁻¹": [1330, 1330, 1330]}, {"axis": "0.50 0.86 0.00", "force_constant_eV/Å²": 5.7, "own_wavenumber_cm⁻¹": 1240, "quartiles_cm⁻¹": [1280, 1280, 1280]}], "harmonic_zero_point_energy_saved_by_D_meV": 76}], "bonds_by_method_with_96_sites_and_one_k_point_Å": {"mean from H#1 to Si#2, Si#4 and Si#5": {"r²SCAN": 1.842, "HSE06": 1.847, "PBEsol": 1.848, "RPBE": 1.845}}, "host_crystal": {"primitive_cell_Å": ["3.0779 0.0000 0.0000", "-1.5390 2.6655 0.0000", "0.0000 0.0000 10.0772"], "supercell_matrices": {"160 sites": [[0, 4, 0], [2, -1, -1], [-5, -2, 0]], "96 sites": [[4, 2, 0], [-2, 2, 0], [1, 2, 1]]}}, "run_times": ["r²SCAN relaxation, force constants and local modes, in VASP, in the small cell (97 atoms): 974 s on 16 vCPUs (AMD EPYC).", "r²SCAN relaxation, force constants and local modes, in VASP, in the main cell (161 atoms): 3,275 s on 16 vCPUs (AMD EPYC).", "r²SCAN relaxation and displacements, in VASP, in the small cell (97 atoms): 1,071 s on 16 vCPUs (AMD EPYC).", "HSE06 relaxation and displacements, in VASP, in the small cell (97 atoms): 1,532 s on 32 vCPUs (Intel Xeon).", "PBEsol relaxation and displacements, in VASP, in the small cell (97 atoms): 377 s on 16 vCPUs (AMD EPYC).", "RPBE relaxation and displacements, in VASP, in the small cell (97 atoms): 347 s on 16 vCPUs (AMD EPYC).", "r²SCAN single point at another spin, in VASP, in the small cell (97 atoms): 112 s on 16 vCPUs (AMD EPYC)."]}